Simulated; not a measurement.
{"material": "Fm-3m NbC(100) on P6₃/mmc InGaO₃(10-10)", "family": "metals on semiconductors and insulators", "design": {"substrate": "InGaO3", "film": "NbC", "fit": 1}, "method": "One abrupt interface between two stoichiometric slabs in vacuum, at 0 K, with the film strained to the substrate. Indices are on the axes of each space group's standard setting. Each crystal was relaxed beforehand in r²SCAN+rVV10 in VASP. The learned potential PET-MAD ranked its faces and endings, and with D3 chose the arrangement, and but for magnetic metals and some other magnets set the film's thinning and inner displacements and each slab's far face, which DFT holds as they are. r²SCAN+rVV10 in our DFT code (PAW, 480 eV, dipole correction) relaxed up to 6 Å on each side of the interface, and the same atoms of each slab alone, for up to three pairs of endings. The values are those of the pair with the highest work of separation less the cost of its two cuts, which is the potential's less what the bare slabs gain in DFT. Band edges are those of the unstrained bulk crystals in HSE06, plus any spin–orbit shift from r²SCAN in VASP, lined up by the atoms' potentials in each slab's middle, and followed to the interface along any field there.", "check_against_measurements": {"summary": "The barriers were compared with published measurements on 249 pairs, whatever face was measured and with a pair's two barriers related by its measured gap, and were 0.45 eV off for electrons and 0.53 for holes (root mean square), with the largest misses on wide gaps. Their differences between two substrates under one metal beat predicting none, though for electrons only narrowly without the gaps of over 5 eV, but those between two metals on one substrate didn't: they were 0.44 eV off against 0.38, though 70% of those measured at 0.2 eV or more had the right sign. The works were compared with those of 62 pairs, mostly from liquid drops on ceramics or glass and then raised by 28% (the median by which the solid metals' calculated surface energies exceed their liquids' measured surface tensions), and were 0.76 J/m² too high on average, most of all on nitrides, SiC and diamond, and their differences were worse than predicting none (1.04 against 0.54 J/m²). The dipole is unchecked. Where two metals' barriers were calculated to differ by 0.65 eV or more, the measured difference was typically a third of that, so a ranking of metals is the calculation's, and may not hold in real contacts. The 25 electron barriers that were calculated at 0.6 eV or less, with 1.5 eV or more for holes, were 0.5 eV too low on average. About a fifth of the library was added after this comparison: most of its magnets, ordered alloys and semimetals, every crystal of over 24 atoms, and those with Pr, Nd or a noble gas. Eleven electron barriers with those metals, seven of them Cr's, were then 0.77 eV off, or 0.43 without Cr on BN, which was 2.2 eV too low. Three more were stopped unfinished.", "properties": {"electron barrier": {"bar": "missed, with an error in a change of substrate of 0.63 eV, against a bar of 0.40 and 1.31 for predicting no change", "least_change_taken_as_resolved": "0.65 eV"}, "hole barrier": {"bar": "missed, with an error in a change of substrate of 0.80 eV, against a bar of 0.40 and 1.71 for predicting no change", "least_change_taken_as_resolved": "0.8 eV"}}, "failed": {"a barrier's change between two metals on one substrate": "an error of 0.44 eV, against a bar of 0.40 and 0.38 for predicting no change", "work of separation": "an error in a change of 1.04 J/m², against a bar of 0.45 and 0.54 for predicting no change"}}, "warnings": ["Nothing tests how far the two crystals would react in time, or whether this interface could be grown. Other faces, endings or oxygen contents can give very different values."], "caution": "Some of these results are doubtful; see the notes after them.", "substrate": {"formula": "InGaO3", "space_group": "P6_3/mmc", "lattice_lengths_A": [3.322, 3.322, 12.027], "face": "(10-10)", "cells_in_the_ending": 1, "outer_planes_before_relaxing": "GaO₂, In₂O₂ at 1.0 Å, GaO₂ at 1.9 Å, GaO₂ at 2.9 Å", "on_the_relaxed_bare_face": "each element's outermost atom lies at a depth of 0.0 Å for O, 0.3 Å for Ga and 1.0 Å for In", "hse06_gap_eV": 3.3, "r2scan_rvv10_gap_without_spin_orbit_coupling_eV": 2.19, "spin_orbit_coupling_included": true, "bare_ionisation_energy_eV": 7.45, "bare_electron_affinity_eV": 4.15}, "film": {"formula": "NbC", "space_group": "Fm-3m", "lattice_lengths_A": [4.475, 4.475, 4.475], "face": "(100)", "cells_in_the_ending": 1, "outer_planes_before_relaxing": "NbC, NbC at 2.2 Å", "on_the_relaxed_bare_face": "each element's outermost atom lies at a depth of 0.0 Å for C and 0.2 Å for Nb", "note": "The lattice lengths are the unstrained crystal's, and the bare levels the strained film's.", "bare_work_function_eV": 3.76}, "fit": "4 cells of NbC(100) on 1 of InGaO₃(10-10), with [011] along [1-210], in 39.9 Å² and 118 atoms; the film is strained by +5.0% and −5.0% in the plane and +0.1% along its normal", "values": {"electron_barrier_eV": 0.21, "hole_barrier_eV": 3.09, "work_of_separation_J_per_m2": 1.29, "shortest_distance_across_A": 2.24, "interface_dipole_eV": -0.61}, "standard_errors": {"electron_barrier_eV": 0.2, "hole_barrier_eV": 0.2, "interface_dipole_eV": 0.2}, "definitions": {"electron_barrier_eV": "The substrate's conduction edge less the Fermi level.", "hole_barrier_eV": "The Fermi level less the substrate's valence edge.", "work_of_separation_J_per_m2": "The energy to part the interface into two relaxed slabs, with the film still strained.", "shortest_distance_across_A": "The shortest distance between an atom of the substrate and one of the film.", "interface_dipole_eV": "How far joining raises the film's levels against the substrate's, from where a common vacuum level puts them.", "standard_errors": "Rough allowances for tied endings, a field in a slab, charge in r²SCAN's bands or a semimetal's gap on the k-mesh. They aren't statistical, and leave out the method's own error."}, "search": ["the learned potential PET-MAD, with D3's dispersion, relaxed 32 placings, and has a work of separation of 1.34 J/m² for this one", "InGaO₃ ends, before relaxing and in one cell of its face, in GaO₂, In₂O₂ at 1.0 Å, GaO₂ at 1.9 Å, GaO₂ at 2.9 Å", "NbC ends, before relaxing and in one cell of its face, in NbC, NbC at 2.2 Å"], "other_endings": [], "bonding": "shortest distance across 2.24 Å (Nb–O, the film's atom first); contacts within 1.17 times their covalent radii and 0.7 Å of both atoms' shortest: Nb–O 5.0 per nm² at 2.24 Å, Nb–Ga 5.0 per nm² at 2.91 Å", "structure": {"cell_A": [[3.322, 0.0, 0.0], [0.0, 12.027, 0.0], [0.0, 0.0, 46.08]], "symbols": "Ga O O In In O O Ga O O Ga O O In In O O Ga O O Ga O O In In O O Ga O O Ga O O In In O O Ga O O Ga O O In In O O Ga O O Ga O O In In O O Ga O O Ga O O In In O O Ga O O Nb C Nb C Nb C Nb C Nb C Nb C Nb C Nb C Nb C Nb C Nb C Nb C Nb C Nb C Nb C Nb C Nb C Nb C Nb C Nb C Nb C Nb C Nb C Nb C", "substrate_atoms": 70, "positions_from_the_learned_potential_A": [[1.66, 3.0, 7.05], [1.66, 1.18, 6.7], [1.67, 4.82, 6.7], [0.0, 0.19, 7.74], [0.0, 5.81, 7.74], [3.32, 9.02, 7.83], [0.0, 3.01, 7.93], [1.66, 9.02, 8.59], [1.66, 11.14, 8.57], [1.66, 6.9, 8.57], [0.0, 3.01, 9.82], [0.0, 1.07, 9.74], [0.0, 4.95, 9.74], [1.66, 11.98, 10.61], [1.66, 6.06, 10.61], [1.66, 9.02, 10.56], [1.66, 3.01, 10.68], [3.32, 9.02, 11.54], [0.0, 10.97, 11.58], [0.0, 7.07, 11.57], [1.66, 3.01, 12.54], [1.66, 1.05, 12.54], [1.66, 4.96, 12.54], [0.0, 0.0, 13.5], [0.0, 6.01, 13.5], [0.0, 9.02, 13.5], [0.0, 3.01, 13.5], [1.66, 9.02, 14.46], [1.66, 10.98, 14.46], [1.66, 7.07, 14.46], [0.0, 3.01, 15.42], [0.0, 1.05, 15.42], [0.0, 4.96, 15.42], [1.66, 0.0, 16.38], [1.66, 6.01, 16.38], [1.66, 9.02, 16.38], [1.66, 3.01, 16.38], [3.32, 9.02, 17.34], [3.32, 10.98, 17.34], [3.32, 7.07, 17.34], [1.66, 3.01, 18.29], [1.66, 1.05, 18.29], [1.66, 4.96, 18.29], [0.0, 0.0, 19.25], [0.0, 6.01, 19.25], [0.0, 9.02, 19.25], [0.0, 3.01, 19.25], [1.66, 9.02, 20.21], [1.66, 10.98, 20.21], [1.66, 7.07, 20.21], [0.0, 3.01, 21.19], [0.0, 1.05, 21.19], [3.32, 4.96, 21.19], [1.66, 0.02, 22.11], [1.66, 6.0, 22.12], [1.66, 9.02, 22.1], [1.66, 3.01, 22.18], [0.0, 9.02, 22.97], [3.32, 10.98, 23.07], [0.0, 7.06, 23.07], [1.66, 3.01, 24.13], [1.66, 0.95, 24.14], [1.66, 5.06, 24.16], [3.32, 12.0, 25.0], [3.32, 6.06, 25.01], [0.0, 9.03, 24.85], [3.32, 2.99, 24.94], [1.66, 9.03, 25.72], [1.66, 10.92, 25.99], [1.66, 7.14, 25.99], [3.32, 9.03, 39.18], [1.66, 10.54, 39.38], [1.66, 10.54, 37.05], [3.32, 9.03, 37.11], [3.32, 9.03, 34.85], [1.66, 10.54, 34.85], [1.66, 10.53, 32.58], [3.32, 9.03, 32.6], [3.32, 9.03, 30.32], [1.66, 10.53, 30.35], [1.66, 10.59, 28.17], [3.32, 9.03, 27.97], [3.32, 6.03, 39.18], [1.66, 7.53, 39.38], [1.66, 7.53, 37.05], [3.32, 6.02, 37.11], [3.32, 6.02, 34.85], [1.66, 7.53, 34.85], [1.66, 7.54, 32.58], [3.32, 6.03, 32.63], [3.32, 6.06, 30.4], [1.66, 7.53, 30.35], [1.66, 7.48, 28.17], [3.32, 5.96, 28.09], [3.32, 3.02, 39.18], [1.66, 4.52, 39.38], [1.66, 4.52, 37.05], [3.32, 3.02, 37.11], [3.32, 3.02, 34.85], [1.66, 4.52, 34.85], [1.66, 4.53, 32.6], [3.32, 3.02, 32.64], [3.32, 3.02, 30.45], [1.66, 4.53, 30.38], [1.66, 4.49, 28.32], [3.32, 3.02, 28.13], [3.32, 0.01, 39.18], [1.66, 1.52, 39.38], [1.66, 1.51, 37.05], [3.32, 0.01, 37.11], [3.32, 0.01, 34.85], [1.66, 1.51, 34.85], [1.66, 1.51, 32.6], [3.32, 0.01, 32.63], [3.32, 12.0, 30.4], [1.66, 1.51, 30.38], [1.66, 1.55, 28.32], [3.32, 0.07, 28.09]], "relaxed_positions_A": [[1.66, 3.0, 7.05], [1.66, 1.18, 6.7], [1.67, 4.82, 6.7], [0.0, 0.19, 7.74], [0.0, 5.81, 7.74], [3.32, 9.02, 7.83], [0.0, 3.01, 7.93], [1.66, 9.02, 8.59], [1.66, 11.14, 8.57], [1.66, 6.9, 8.57], [0.0, 3.01, 9.82], [0.0, 1.07, 9.74], [0.0, 4.95, 9.74], [1.66, 11.98, 10.61], [1.66, 6.06, 10.61], [1.66, 9.02, 10.56], [1.66, 3.01, 10.68], [3.32, 9.02, 11.54], [0.0, 10.97, 11.58], [0.0, 7.07, 11.57], [1.66, 3.01, 12.54], [1.66, 1.05, 12.54], [1.66, 4.96, 12.54], [0.0, 0.0, 13.5], [0.0, 6.01, 13.5], [0.0, 9.02, 13.5], [0.0, 3.01, 13.5], [1.66, 9.02, 14.46], [1.66, 10.98, 14.46], [1.66, 7.07, 14.46], [0.0, 3.01, 15.42], [0.0, 1.05, 15.42], [0.0, 4.96, 15.42], [1.66, 0.0, 16.38], [1.66, 6.01, 16.38], [1.66, 9.02, 16.38], [1.66, 3.01, 16.38], [3.32, 9.02, 17.34], [3.32, 10.98, 17.34], [3.32, 7.07, 17.34], [1.66, 3.01, 18.29], [1.66, 1.05, 18.29], [1.66, 4.96, 18.29], [0.0, 0.0, 19.25], [0.0, 6.01, 19.25], [0.0, 9.02, 19.25], [0.0, 3.01, 19.25], [1.66, 9.02, 20.21], [1.66, 10.98, 20.21], [1.66, 7.07, 20.21], [0.0, 3.01, 21.2], [-0.0, 1.06, 21.18], [3.32, 4.96, 21.18], [1.66, 0.03, 22.13], [1.66, 5.99, 22.14], [1.66, 9.02, 22.09], [1.66, 3.01, 22.18], [-0.0, 9.02, 22.97], [3.32, 10.98, 23.06], [-0.0, 7.06, 23.06], [1.66, 3.01, 24.14], [1.66, 0.97, 24.14], [1.66, 5.05, 24.15], [3.32, 12.0, 25.03], [3.32, 6.05, 25.03], [-0.0, 9.02, 24.83], [3.32, 3.0, 24.94], [1.66, 9.02, 25.71], [1.66, 10.89, 25.96], [1.66, 7.16, 25.97], [3.32, 9.03, 39.13], [1.66, 10.53, 39.34], [1.66, 10.53, 37.01], [3.32, 9.03, 37.07], [3.32, 9.03, 34.81], [1.66, 10.53, 34.81], [1.66, 10.54, 32.54], [3.32, 9.03, 32.59], [3.32, 9.03, 30.32], [1.66, 10.53, 30.33], [1.66, 10.57, 28.18], [3.32, 9.03, 28.03], [3.32, 6.02, 39.13], [1.66, 7.52, 39.34], [1.66, 7.52, 37.01], [3.32, 6.02, 37.07], [3.32, 6.02, 34.81], [1.66, 7.52, 34.81], [1.66, 7.52, 32.55], [3.32, 6.02, 32.6], [3.32, 6.04, 30.38], [1.66, 7.53, 30.33], [1.66, 7.49, 28.18], [3.32, 5.97, 28.1], [3.32, 3.02, 39.13], [1.66, 4.52, 39.34], [1.66, 4.52, 37.01], [3.32, 3.01, 37.07], [3.32, 3.01, 34.81], [1.66, 4.52, 34.81], [1.66, 4.51, 32.56], [3.32, 3.01, 32.62], [3.32, 3.01, 30.42], [1.66, 4.52, 30.34], [1.66, 4.49, 28.28], [3.32, 3.01, 28.13], [3.32, 0.01, 39.13], [1.66, 1.51, 39.34], [1.66, 1.51, 37.01], [3.32, 0.01, 37.07], [3.32, 0.01, 34.81], [1.66, 1.51, 34.81], [1.66, 1.51, 32.56], [3.32, 0.0, 32.6], [3.32, 12.02, 30.38], [1.66, 1.51, 30.34], [1.66, 1.54, 28.28], [3.32, 0.06, 28.1]], "largest_force_eV_per_A": 0.065}, "notes_on_the_results": {"known_limit": "Against measurements of liquid metals on crystals with a gap, this method's works of separation did worse than predicting no change. They are those of ideal, clean faces, and can be many times the measured ones, above all on diamond, SiC and nitrides. ", "warnings": ["The Fermi level has reached r²SCAN's own conduction band, whose carriers hold it back, so the barriers are less sure. The edges are read just behind the relaxed atoms."]}, "run_times": ["structure search with the learned potential PET-MAD and D3 (118 atoms): 382 s on 16 vCPUs (AMD EPYC).", "r²SCAN+rVV10 potentials and edges of a bulk crystal in our DFT code (10 atoms): 6 s on 16 vCPUs (AMD EPYC).", "HSE06 band edges of a bulk crystal in our DFT code (10 atoms): 8 s on 16 vCPUs (AMD EPYC).", "r²SCAN+rVV10 relaxation of a slab in our DFT code, 3 runs (48 to 118 atoms): 67 to 541 s each on 16 vCPUs (Intel Xeon).", "r²SCAN+rVV10 single point of a slab in our DFT code, 3 runs (48 to 118 atoms): 66 to 290 s each on 16 vCPUs (Intel Xeon)."]}